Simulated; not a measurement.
{"series": "Wet etching of Si(OH)₃–OSiH₃ by water", "what_changes": "the number of explicit waters", "about": "These values are gathered from the members' own records, and the series may have further members that aren't given here. A pair of members is compared in the methods that have both. The methods disagree on it if two put it in opposite orders, each by more than any stated margin, and it's otherwise too close to tell if one is within that margin. Signs are counted likewise. A percentage is null where the mean size is within the margin. Agreement between methods doesn't show that they're right.", "quantities": [{"quantity": "the free-energy barrier at 25 °C, in kJ/mol, as the largest rise from the separate reactants, their complex or an intermediate", "methods_and_checks": ["Each cluster is a free molecule, whose name gives the bond that breaks after a dash, or as atoms 1 and 2 of its SMILES, and one step's rate isn't a film's etch rate. The functionals' values are def2-TZVPD single points by PySCF 2.15.1, in SMD water unless another continuum is named, on B3LYP-D4's structures, which a learned potential proposed, and with B3LYP-D4's vibrations. Any CCSD(T) is Psi4 1.11's DLPNO, with MP2's correction to the basis limit and ωB97M-V's solvation. The separate reactants are the cluster alone, and the etchant with its waters, each at 1 mol/L but for water, which is pure. Every method's barrier is along the path whose top is the lowest found by ωB97M-V, though it may start from a minimum beside that path, and every method's highest free energy is on that same path, which needn't be the lowest by the other methods. These calculations missed their check against measurements. ωB97M-V's barriers are 13 kJ/mol (17%) off on average for molecules in water, and order 49 of 53 clearly different pairs rightly, but its differences are about as far off as the measured ones are large. Against films' etch rates it's 27 kJ/mol (30%) off for Si, Ge and their compounds, and 44 (54%) too low for metals' oxides. It orders only 24 of 35 clear pairs of films rightly, and wrongly makes nitride faster than silica in dilute HF, and Ge slower than Si in H₂O₂."], "members": [{"member": "no further water molecules", "note": "Associative.", "ωB97M-V": 143.0, "PBE0-D3(BJ)": 139.4, "r²SCAN-D4": 133.9, "LC-ωPBE-D3(BJ)": 142.9, "CCSD(T)": 152.6, "ωB97M-V in C-PCM": 142.0}, {"member": "1 further water molecule", "note": "Associative.", "ωB97M-V": 112.5, "PBE0-D3(BJ)": 109.2, "r²SCAN-D4": 100.1, "LC-ωPBE-D3(BJ)": 112.3, "CCSD(T)": 121.7, "ωB97M-V in C-PCM": 117.2}, {"member": "2 further water molecules", "note": "Associative.", "ωB97M-V": 95.1, "PBE0-D3(BJ)": 88.5, "r²SCAN-D4": 78.2, "LC-ωPBE-D3(BJ)": 93.8, "CCSD(T)": 107.0, "ωB97M-V in C-PCM": 105.2}, {"member": "3 further water molecules", "note": "Associative.", "ωB97M-V": 85.5, "PBE0-D3(BJ)": 79.7, "r²SCAN-D4": 72.7, "LC-ωPBE-D3(BJ)": 84.4, "CCSD(T)": 95.3, "ωB97M-V in C-PCM": 92.6}, {"member": "4 further water molecules", "note": "Associative.", "ωB97M-V": 85.3, "PBE0-D3(BJ)": 80.2, "r²SCAN-D4": 69.5, "LC-ωPBE-D3(BJ)": 83.2, "ωB97M-V in C-PCM": 99.0}, {"member": "6 further water molecules", "note": "Associative.", "ωB97M-V": 78.0, "PBE0-D3(BJ)": 72.2, "r²SCAN-D4": 67.3, "LC-ωPBE-D3(BJ)": 77.3, "ωB97M-V in C-PCM": 82.5}], "agreement": {"margin": 4.0, "all methods": {"on_each_member's_sign": {"agree": 6, "disagree": 0}, "on_each_pair's_order": {"agree": 13, "disagree": 0, "too_close_to_tell": 2}}, "PBE0-D3(BJ) against ωB97M-V": {"on_each_member's_sign": {"agree": 6, "disagree": 0}, "on_each_pair's_order": {"agree": 14, "disagree": 0, "too_close_to_tell": 1}, "mean_difference": -5.03, "mean_absolute_difference_as_percent_of_the_mean_size": 5.0, "mean_absolute_difference_in_changes_between_members_as_percent_of_their_mean_size": 5.7}, "r²SCAN-D4 against ωB97M-V": {"on_each_member's_sign": {"agree": 6, "disagree": 0}, "on_each_pair's_order": {"agree": 13, "disagree": 0, "too_close_to_tell": 2}, "mean_difference": -12.9, "mean_absolute_difference_as_percent_of_the_mean_size": 13.0, "mean_absolute_difference_in_changes_between_members_as_percent_of_their_mean_size": 13.1}, "LC-ωPBE-D3(BJ) against ωB97M-V": {"on_each_member's_sign": {"agree": 6, "disagree": 0}, "on_each_pair's_order": {"agree": 14, "disagree": 0, "too_close_to_tell": 1}, "mean_difference": -0.917, "mean_absolute_difference_as_percent_of_the_mean_size": 0.9, "mean_absolute_difference_in_changes_between_members_as_percent_of_their_mean_size": 3.3}, "ωB97M-V in C-PCM against ωB97M-V": {"on_each_member's_sign": {"agree": 6, "disagree": 0}, "on_each_pair's_order": {"agree": 14, "disagree": 0, "too_close_to_tell": 1}, "mean_difference": 6.52, "mean_absolute_difference_as_percent_of_the_mean_size": 6.9, "mean_absolute_difference_in_changes_between_members_as_percent_of_their_mean_size": 22.3}, "CCSD(T) against ωB97M-V": {"on_each_member's_sign": {"agree": 4, "disagree": 0}, "on_each_pair's_order": {"agree": 6, "disagree": 0}, "mean_difference": 10.1, "mean_absolute_difference_as_percent_of_the_mean_size": 9.3, "mean_absolute_difference_in_changes_between_members_as_percent_of_their_mean_size": 4.4}}}, {"quantity": "the path's highest free energy above the separate reactants at 25 °C, in kJ/mol", "methods_and_checks": ["Each cluster is a free molecule, whose name gives the bond that breaks after a dash, or as atoms 1 and 2 of its SMILES, and one step's rate isn't a film's etch rate. The functionals' values are def2-TZVPD single points by PySCF 2.15.1, in SMD water unless another continuum is named, on B3LYP-D4's structures, which a learned potential proposed, and with B3LYP-D4's vibrations. Any CCSD(T) is Psi4 1.11's DLPNO, with MP2's correction to the basis limit and ωB97M-V's solvation. The separate reactants are the cluster alone, and the etchant with its waters, each at 1 mol/L but for water, which is pure. Every method's barrier is along the path whose top is the lowest found by ωB97M-V, though it may start from a minimum beside that path, and every method's highest free energy is on that same path, which needn't be the lowest by the other methods. These calculations missed their check against measurements. ωB97M-V's barriers are 13 kJ/mol (17%) off on average for molecules in water, and order 49 of 53 clearly different pairs rightly, but its differences are about as far off as the measured ones are large. Against films' etch rates it's 27 kJ/mol (30%) off for Si, Ge and their compounds, and 44 (54%) too low for metals' oxides. It orders only 24 of 35 clear pairs of films rightly, and wrongly makes nitride faster than silica in dilute HF, and Ge slower than Si in H₂O₂."], "members": [{"member": "no further water molecules", "ωB97M-V": 143.0, "PBE0-D3(BJ)": 139.4, "r²SCAN-D4": 133.9, "LC-ωPBE-D3(BJ)": 142.9, "CCSD(T)": 152.6, "ωB97M-V in C-PCM": 142.0}, {"member": "1 further water molecule", "ωB97M-V": 112.5, "PBE0-D3(BJ)": 109.2, "r²SCAN-D4": 100.1, "LC-ωPBE-D3(BJ)": 112.3, "CCSD(T)": 121.7, "ωB97M-V in C-PCM": 117.2}, {"member": "2 further water molecules", "ωB97M-V": 95.1, "PBE0-D3(BJ)": 88.5, "r²SCAN-D4": 78.2, "LC-ωPBE-D3(BJ)": 93.8, "CCSD(T)": 107.0, "ωB97M-V in C-PCM": 105.2}, {"member": "3 further water molecules", "ωB97M-V": 85.5, "PBE0-D3(BJ)": 79.7, "r²SCAN-D4": 72.7, "LC-ωPBE-D3(BJ)": 84.4, "CCSD(T)": 95.3, "ωB97M-V in C-PCM": 92.6}, {"member": "4 further water molecules", "ωB97M-V": 85.3, "PBE0-D3(BJ)": 80.2, "r²SCAN-D4": 69.5, "LC-ωPBE-D3(BJ)": 83.2, "ωB97M-V in C-PCM": 99.0}, {"member": "6 further water molecules", "ωB97M-V": 78.0, "PBE0-D3(BJ)": 72.2, "r²SCAN-D4": 67.3, "LC-ωPBE-D3(BJ)": 77.3, "ωB97M-V in C-PCM": 82.5}], "agreement": {"margin": 4.0, "all methods": {"on_each_member's_sign": {"agree": 6, "disagree": 0}, "on_each_pair's_order": {"agree": 13, "disagree": 0, "too_close_to_tell": 2}}, "PBE0-D3(BJ) against ωB97M-V": {"on_each_member's_sign": {"agree": 6, "disagree": 0}, "on_each_pair's_order": {"agree": 14, "disagree": 0, "too_close_to_tell": 1}, "mean_difference": -5.03, "mean_absolute_difference_as_percent_of_the_mean_size": 5.0, "mean_absolute_difference_in_changes_between_members_as_percent_of_their_mean_size": 5.7}, "r²SCAN-D4 against ωB97M-V": {"on_each_member's_sign": {"agree": 6, "disagree": 0}, "on_each_pair's_order": {"agree": 13, "disagree": 0, "too_close_to_tell": 2}, "mean_difference": -12.9, "mean_absolute_difference_as_percent_of_the_mean_size": 13.0, "mean_absolute_difference_in_changes_between_members_as_percent_of_their_mean_size": 13.1}, "LC-ωPBE-D3(BJ) against ωB97M-V": {"on_each_member's_sign": {"agree": 6, "disagree": 0}, "on_each_pair's_order": {"agree": 14, "disagree": 0, "too_close_to_tell": 1}, "mean_difference": -0.917, "mean_absolute_difference_as_percent_of_the_mean_size": 0.9, "mean_absolute_difference_in_changes_between_members_as_percent_of_their_mean_size": 3.3}, "ωB97M-V in C-PCM against ωB97M-V": {"on_each_member's_sign": {"agree": 6, "disagree": 0}, "on_each_pair's_order": {"agree": 14, "disagree": 0, "too_close_to_tell": 1}, "mean_difference": 6.52, "mean_absolute_difference_as_percent_of_the_mean_size": 6.9, "mean_absolute_difference_in_changes_between_members_as_percent_of_their_mean_size": 22.3}, "CCSD(T) against ωB97M-V": {"on_each_member's_sign": {"agree": 4, "disagree": 0}, "on_each_pair's_order": {"agree": 6, "disagree": 0}, "mean_difference": 10.1, "mean_absolute_difference_as_percent_of_the_mean_size": 9.3, "mean_absolute_difference_in_changes_between_members_as_percent_of_their_mean_size": 4.4}}}]}